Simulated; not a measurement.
{"formula": "PdV4S8", "space_group": "P6_3/mmc", "property": "altermagnetism and spin splitting", "method": {"name": "r²SCAN", "program": "dft", "known_error": "Its classing of a given order agreed with a second analysis for all 137 antiferromagnets in our tests, so it is as sure as the calculated order and structure."}, "notes": ["The remaining notes are on the crystal's structure and ground state.", "Without a U, r²SCAN can turn an insulating sulfide or selenide with moments into a metal, as r²SCAN did GaV₄S₈ in our tests, though most such metals had no gap in HSE06 either.", "r²SCAN can give a metal moments that are too large, or that the real one lacks, and can choose the wrong order."], "structure": {"cell": {"a": 6.419, "c": 12.128}, "sites": [["Pd", "2a", 0, 0, 0], ["V", "2b", 0, 0, 0.25], ["V", "6h", 0.4904, 0.9808, 0.25], ["S", "4f", "1/3", "2/3", 0.124], ["S", "12k", 0.1682, 0.3364, 0.6326]], "relaxed_in": "r²SCAN", "starting_structure": "a guess, made by putting other elements into a known structure and scaling its cell"}, "values": {"is_altermagnet": false, "largest_spin_moment_within_a_sphere_μB": 0.73}, "ground_state": {"method": "r²SCAN", "program": "dft", "energy_above_hull_meV_per_atom": 63, "magnetic_order": "antiferromagnetic"}, "notes_on_the_results": {"notes": ["In the calculated order, spins are opposed in all of the V1–V1 pairs at 6.06 Å and in none at 6.42 Å. An element's sites are numbered as they come in the structure. The real crystal's pattern can be another.", "It isn't an altermagnet, since an inversion takes one spin's atoms to the other's, which makes the two spins' bands the same at every k-point. None of the orders that were searched is one.", "The remaining notes are on the crystal's structure and ground state.", "Another structure of this formula, one built by analogy in space group P-1, lies 32 meV per atom below the crystal."]}}